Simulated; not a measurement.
{"material": "P-3m1 BaMg₂Bi₂(10-11) on C2/m As₂Te₃(001)", "family": "junctions of semiconductors and insulators", "design": {"substrate": "As2Te3", "film": "BaMg2Bi2", "fit": 1}, "method": "One abrupt interface between two stoichiometric slabs in vacuum, at 0 K, with the film strained to the substrate. Indices are on the axes of each space group's standard setting. Each crystal was relaxed beforehand in r²SCAN+rVV10 in VASP. The learned potential PET-MAD ranked its faces and endings, and with D3 chose the arrangement, and but for magnetic metals and some other magnets set the film's thinning and inner displacements and each slab's far face, which DFT holds as they are. r²SCAN+rVV10 in our DFT code (PAW, 480 eV, dipole correction) relaxed up to 6 Å on each side of the interface, and the same atoms of each slab alone, for up to three pairs of endings. The values are those of the pair with the highest work of separation less the cost of its two cuts, which is the potential's less what the bare slabs gain in DFT. Band edges are those of the unstrained bulk crystals in HSE06, plus any spin–orbit shift, lined up by the atoms' potentials in each slab's middle, and followed to the interface along any field there. The spin–orbit shifts of As₂Te₃ and BaMg₂Bi₂ are HSE06's own, on that build. They're how far the whole zone's edges move, against the mean potential, when the coupling is turned on.", "check_against_measurements": {"summary": "The valence offsets were compared with published measurements on 103 pairs, whatever face was measured, and the conduction offsets on 40, many of them derived from measured gaps. They were 0.91 and 0.93 eV off (root mean square). Half of the valence offsets were within 0.38 eV, but 19 missed by over 1 eV, and the worst by 3.9 eV. Sorted afterwards, those with a face that is said to be made neutral by a partly filled plane, or with a warning of a field, did no better than predicting no change, and those with a gap of over 6 eV were about 1.2 eV off. The work and the dipole are unchecked. About a fifth of the library was added after this comparison: most of its magnets, ordered alloys and semimetals, every crystal of over 24 atoms, and those with Pr, Nd or a noble gas.", "properties": {"valence offset": {"bar": "missed, with a mean error in a change of 0.92 eV, against a bar of 0.35 and 1.76 for predicting no change", "least_change_taken_as_resolved": "0.95 eV"}, "conduction offset": {"bar": "missed, with a mean error in a change of 0.70 eV, against a bar of 0.35 and 1.42 for predicting no change", "least_change_taken_as_resolved": "0.95 eV"}}}, "known_limit": "Our DFT code often warns that a k-mesh, which is shifted off Γ, lacks the crystal's symmetry. For 107 bulk crystals with that warning, the HSE06 gaps were within 0.1 eV of VASP's. Its effect on the slabs is untested.", "warnings": ["Nothing tests how far the two crystals would react in time, or whether this interface could be grown. Other faces, endings or oxygen contents can give very different values."], "caution": "Some of these results are doubtful; see the notes after them.", "substrate": {"formula": "As2Te3", "space_group": "C2/m", "lattice_lengths_A": [14.653, 4.022, 10.022], "face": "(001)", "cells_in_the_ending": 1, "outer_planes_before_relaxing": "As, Te at 1.0 Å, Te at 1.5 Å, As at 3.0 Å", "on_the_relaxed_bare_face": "each element's outermost atom lies at a depth of 0.0 Å for As and 0.8 Å for Te", "hse06_gap_eV": 0.58, "r2scan_rvv10_gap_without_spin_orbit_coupling_eV": 0.57, "spin_orbit_coupling_included": true, "bare_ionisation_energy_eV": 4.83, "bare_electron_affinity_eV": 4.25}, "film": {"formula": "BaMg2Bi2", "space_group": "P-3m1", "lattice_lengths_A": [4.86, 4.86, 8.248], "face": "(10-11)", "cells_in_the_ending": 1, "outer_planes_before_relaxing": "Mg, BaBi at 1.0 Å, Bi at 1.3 Å, Mg at 2.2 Å", "on_the_relaxed_bare_face": "each element's outermost atom lies at a depth of 0.0 Å for Mg, 0.3 Å for Bi and 0.7 Å for Ba", "note": "The lattice lengths are the unstrained crystal's, and the bare levels the strained film's.", "hse06_gap_eV": 0.49, "r2scan_rvv10_gap_without_spin_orbit_coupling_eV": 1.05, "spin_orbit_coupling_included": true, "bare_ionisation_energy_eV": 3.2, "bare_electron_affinity_eV": 2.71}, "fit": "2 cells of BaMg₂Bi₂(10-11) on 3 of As₂Te₃(001), with [1-210] along [1-30], in 88.4 Å² and 150 atoms; the film is strained by +2.5% and −4.2% in the plane and +0.6% along its normal", "values": {"valence_offset_eV": null, "conduction_offset_eV": null, "work_of_separation_J_per_m2": 0.52, "shortest_distance_across_A": 2.92, "interface_dipole_eV": null, "alignment": null}, "standard_errors": {"valence_offset_eV": null, "conduction_offset_eV": null, "interface_dipole_eV": null}, "definitions": {"valence_offset_eV": "The film's valence edge less the substrate's.", "conduction_offset_eV": "The film's conduction edge less the substrate's.", "work_of_separation_J_per_m2": "The energy to part the interface into two relaxed slabs, with the film still strained.", "shortest_distance_across_A": "The shortest distance between an atom of the substrate and one of the film.", "interface_dipole_eV": "How far joining raises the film's levels against the substrate's, from where a common vacuum level puts them.", "standard_errors": "Rough allowances for tied endings, a field in a slab, charge in r²SCAN's bands or a semimetal's gap on the k-mesh. They aren't statistical, and leave out the method's own error."}, "search": ["the learned potential PET-MAD, with D3's dispersion, relaxed 32 placings, and has a work of separation of 0.58 J/m² for this one", "As₂Te₃ ends, before relaxing and in one cell of its face, in As, Te at 1.0 Å, Te at 1.5 Å, As at 3.0 Å", "BaMg₂Bi₂ ends, before relaxing and in one cell of its face, in Mg, BaBi at 1.0 Å, Bi at 1.3 Å, Mg at 2.2 Å"], "other_endings": [], "bonding": "shortest distance across 2.92 Å (Mg–Te, the film's atom first); contacts within 1.17 times their covalent radii and 0.7 Å of both atoms' shortest: Mg–Te 2.3 per nm² at 2.92–3.13 Å, Mg–As 2.3 per nm² at 2.96–2.97 Å, Ba–As 3.4 per nm² at 3.42–3.64 Å, Ba–Te 2.3 per nm² at 3.82–3.88 Å", "structure": {"cell_A": [[-6.032, -7.327, 0.0], [6.032, -7.327, 0.0], [0.0, 0.0, 64.0]], "symbols": "As Te Te As Te Te As Te Te As As Te Te As Te Te As Te Te As As Te Te As Te Te As Te Te As As Te Te As Te Te As Te Te As As Te Te As Te Te As Te Te As As Te Te As Te Te As Te Te As As Te Te As Te Te As Te Te As As Te Te As Te Te As Te Te As As Te Te As Te Te As Te Te As Mg Bi Ba Bi Mg Mg Bi Ba Bi Mg Mg Bi Ba Bi Mg Mg Bi Ba Bi Mg Mg Bi Ba Bi Mg Mg Bi Ba Bi Mg Mg Bi Ba Bi Mg Mg Bi Ba Bi Mg Mg Bi Ba Bi Mg Mg Bi Ba Bi Mg Mg Bi Ba Bi Mg Mg Bi Ba Bi Mg", "substrate_atoms": 90, "positions_from_the_learned_potential_A": [[0.01, -0.35, 6.57], [-2.01, -5.22, 7.41], [4.04, -8.75, 8.0], [-0.0, -6.03, 9.38], [0.0, -3.52, 10.48], [-2.01, -7.03, 11.13], [-2.01, -4.5, 12.23], [4.02, -9.21, 13.69], [0.0, -5.41, 14.16], [0.0, -2.97, 15.19], [-2.01, -6.78, 16.44], [-2.01, -4.35, 17.47], [4.02, -7.87, 17.94], [0.0, -5.25, 19.4], [0.0, -2.72, 20.48], [-2.01, -6.23, 21.13], [-2.01, -3.69, 22.22], [4.02, -8.4, 23.68], [0.0, -4.6, 24.15], [0.0, -2.16, 25.18], [-2.01, -5.97, 26.43], [-2.01, -3.54, 27.46], [0.0, -7.06, 27.93], [0.0, -4.44, 29.39], [-0.01, -1.92, 30.5], [-1.99, -5.47, 31.14], [-1.97, -2.95, 32.23], [4.01, -7.5, 33.4], [-0.04, -3.74, 34.29], [-0.11, -1.29, 35.08], [-2.0, -7.68, 6.57], [2.01, -5.22, 7.41], [-4.01, -8.75, 8.0], [4.02, -6.03, 9.38], [-2.01, -10.85, 10.48], [2.01, -7.03, 11.13], [2.01, -4.5, 12.23], [-4.02, -9.21, 13.69], [4.02, -5.41, 14.16], [-2.01, -10.3, 15.19], [2.01, -6.78, 16.44], [2.01, -4.35, 17.47], [-4.02, -7.87, 17.94], [4.02, -5.25, 19.4], [-2.01, -10.05, 20.48], [2.01, -6.23, 21.13], [2.01, -3.69, 22.22], [-4.02, -8.4, 23.68], [-2.01, -11.92, 24.15], [-2.01, -9.49, 25.18], [2.01, -5.97, 26.43], [2.01, -3.54, 27.46], [4.02, -7.06, 27.93], [-2.01, -11.77, 29.39], [-2.02, -9.25, 30.54], [1.98, -5.39, 31.17], [1.98, -2.93, 32.28], [-4.05, -7.45, 33.79], [-2.04, -11.06, 34.23], [-2.06, -8.59, 35.23], [2.03, -7.68, 6.57], [0.0, -12.55, 7.41], [0.01, -8.75, 8.0], [-4.03, -6.03, 9.38], [2.01, -10.85, 10.48], [-0.0, -14.36, 11.13], [-0.0, -11.83, 12.23], [-0.0, -9.21, 13.69], [-4.02, -5.41, 14.16], [2.01, -10.3, 15.19], [-0.0, -14.11, 16.44], [0.0, -11.68, 17.47], [0.0, -7.87, 17.94], [-4.02, -5.25, 19.4], [2.01, -10.05, 20.48], [0.0, -13.55, 21.13], [-0.0, -11.02, 22.22], [-0.0, -8.4, 23.68], [2.01, -11.92, 24.15], [2.01, -9.49, 25.18], [-0.0, -13.3, 26.43], [0.0, -10.87, 27.46], [-4.02, -7.06, 27.93], [2.01, -11.77, 29.39], [2.01, -9.26, 30.52], [0.0, -12.7, 31.17], [0.03, -10.24, 32.24], [0.03, -7.44, 33.92], [2.06, -11.14, 34.19], [2.21, -8.66, 34.98], [1.27, -4.98, 57.43], [-1.42, -5.9, 57.08], [-2.04, -2.53, 56.77], [3.43, -6.51, 56.52], [0.77, -7.47, 55.6], [-1.8, -5.68, 54.14], [-1.5, -2.93, 53.26], [3.94, -6.84, 52.97], [0.33, -7.12, 52.7], [0.65, -4.39, 51.86], [-1.87, -2.67, 50.31], [4.48, -7.26, 49.46], [0.87, -7.54, 49.19], [0.28, -4.15, 48.93], [-2.42, -5.08, 48.09], [4.11, -7.03, 46.53], [1.41, -7.96, 45.68], [0.82, -4.57, 45.42], [-2.79, -4.85, 45.16], [3.56, -9.44, 44.31], [1.05, -7.72, 42.76], [1.36, -4.99, 41.91], [-2.26, -5.27, 41.56], [3.21, -9.19, 41.39], [3.53, -6.45, 40.54], [0.98, -4.71, 38.96], [-1.69, -5.66, 38.06], [3.77, -9.64, 37.78], [3.18, -6.26, 37.68], [0.48, -7.12, 36.9], [-1.75, -8.64, 57.43], [1.6, -2.23, 57.08], [-5.06, -6.19, 56.77], [0.41, -10.17, 56.52], [-2.25, -11.13, 55.6], [1.22, -2.01, 54.14], [-4.52, -6.59, 53.26], [0.92, -10.51, 52.97], [-2.69, -10.78, 52.7], [-2.37, -8.05, 51.86], [-4.89, -6.33, 50.31], [1.46, -10.92, 49.46], [-2.15, -11.2, 49.19], [-2.74, -7.82, 48.93], [0.6, -1.42, 48.09], [1.1, -10.69, 46.53], [-1.6, -11.62, 45.68], [-2.2, -8.24, 45.42], [0.23, -1.19, 45.16], [0.55, -13.11, 44.31], [-1.97, -11.39, 42.76], [-1.65, -8.65, 41.91], [0.78, -1.58, 41.59], [0.19, -12.87, 41.36], [0.52, -10.14, 40.59], [-1.97, -8.33, 39.01], [1.38, -1.93, 38.1], [0.87, -13.24, 37.06], [0.18, -9.91, 37.72], [-2.51, -10.89, 37.1]], "relaxed_positions_A": [[0.01, -0.35, 6.57], [-2.01, -5.22, 7.41], [4.04, -8.75, 8.0], [-0.0, -6.03, 9.38], [0.0, -3.52, 10.48], [-2.01, -7.03, 11.13], [-2.01, -4.5, 12.23], [4.02, -9.21, 13.69], [0.0, -5.41, 14.16], [0.0, -2.97, 15.19], [-2.01, -6.78, 16.44], [-2.01, -4.35, 17.47], [4.02, -7.87, 17.94], [0.0, -5.25, 19.4], [0.0, -2.72, 20.48], [-2.01, -6.23, 21.13], [-2.01, -3.69, 22.22], [4.02, -8.4, 23.68], [0.0, -4.6, 24.15], [0.0, -2.16, 25.18], [-2.01, -5.97, 26.43], [-2.01, -3.54, 27.46], [0.0, -7.06, 27.93], [0.0, -4.44, 29.39], [-0.01, -1.93, 30.48], [-1.99, -5.45, 31.1], [-1.96, -2.93, 32.23], [4.0, -7.55, 33.36], [-0.03, -3.74, 34.28], [-0.05, -1.27, 35.07], [-2.0, -7.68, 6.57], [2.01, -5.22, 7.41], [-4.01, -8.75, 8.0], [4.02, -6.03, 9.38], [-2.01, -10.85, 10.48], [2.01, -7.03, 11.13], [2.01, -4.5, 12.23], [-4.02, -9.21, 13.69], [4.02, -5.41, 14.16], [-2.01, -10.3, 15.19], [2.01, -6.78, 16.44], [2.01, -4.35, 17.47], [-4.02, -7.87, 17.94], [4.02, -5.25, 19.4], [-2.01, -10.05, 20.48], [2.01, -6.23, 21.13], [2.01, -3.69, 22.22], [-4.02, -8.4, 23.68], [-2.01, -11.92, 24.15], [-2.01, -9.49, 25.18], [2.01, -5.97, 26.43], [2.01, -3.54, 27.46], [4.02, -7.06, 27.93], [-2.01, -11.77, 29.39], [-2.02, -9.27, 30.53], [1.98, -5.39, 31.16], [1.99, -2.92, 32.27], [-4.02, -7.51, 33.77], [-2.04, -11.09, 34.23], [-2.0, -8.66, 35.29], [2.03, -7.68, 6.57], [0.0, -12.55, 7.41], [0.01, -8.75, 8.0], [-4.03, -6.03, 9.38], [2.01, -10.85, 10.48], [-0.0, -14.36, 11.13], [0.0, -11.83, 12.23], [0.0, -9.21, 13.69], [-4.02, -5.41, 14.16], [2.01, -10.3, 15.19], [0.0, -14.11, 16.44], [0.0, -11.68, 17.47], [0.0, -7.87, 17.94], [-4.02, -5.25, 19.4], [2.01, -10.05, 20.48], [0.0, -13.55, 21.13], [0.0, -11.02, 22.22], [0.0, -8.4, 23.68], [2.01, -11.92, 24.15], [2.01, -9.49, 25.18], [0.0, -13.3, 26.43], [0.0, -10.87, 27.46], [-4.02, -7.06, 27.93], [2.01, -11.77, 29.39], [2.0, -9.27, 30.5], [0.01, -12.72, 31.14], [0.04, -10.25, 32.2], [0.02, -7.48, 33.82], [2.05, -11.16, 34.18], [2.13, -8.66, 34.96], [1.28, -4.99, 57.37], [-1.41, -5.91, 57.02], [-2.02, -2.54, 56.71], [3.44, -6.52, 56.46], [0.78, -7.48, 55.54], [-1.78, -5.69, 54.08], [-1.48, -2.94, 53.2], [3.95, -6.85, 52.91], [0.34, -7.13, 52.64], [0.66, -4.4, 51.8], [-1.86, -2.68, 50.25], [4.5, -7.27, 49.4], [0.89, -7.55, 49.13], [0.29, -4.16, 48.87], [-2.4, -5.09, 48.02], [4.13, -7.04, 46.47], [1.43, -7.97, 45.62], [0.84, -4.58, 45.36], [-2.77, -4.86, 45.1], [3.58, -9.45, 44.25], [1.06, -7.73, 42.7], [1.38, -5.0, 41.85], [-2.25, -5.28, 41.55], [3.24, -9.21, 41.32], [3.56, -6.47, 40.5], [0.97, -4.75, 38.95], [-1.69, -5.66, 37.99], [3.8, -9.65, 37.78], [3.19, -6.31, 37.62], [0.49, -7.11, 36.89], [-1.73, -8.65, 57.37], [1.61, -2.24, 57.02], [-5.04, -6.2, 56.71], [0.43, -10.18, 56.46], [-2.23, -11.14, 55.54], [1.23, -2.02, 54.08], [-4.5, -6.6, 53.2], [0.94, -10.52, 52.91], [-2.67, -10.79, 52.64], [-2.35, -8.06, 51.8], [-4.87, -6.34, 50.25], [1.48, -10.93, 49.4], [-2.13, -11.21, 49.13], [-2.72, -7.83, 48.87], [0.61, -1.43, 48.02], [1.11, -10.7, 46.47], [-1.59, -11.63, 45.62], [-2.18, -8.25, 45.36], [0.24, -1.2, 45.1], [0.56, -13.12, 44.25], [-1.96, -11.4, 42.7], [-1.64, -8.66, 41.85], [0.79, -1.59, 41.58], [0.21, -12.88, 41.27], [0.54, -10.14, 40.55], [-1.97, -8.32, 38.98], [1.39, -1.96, 38.05], [0.85, -13.27, 37.13], [0.17, -9.9, 37.63], [-2.51, -10.95, 37.11]], "largest_force_eV_per_A": 0.024}, "notes_on_the_results": {"warnings": ["The comparison with measurements had no search of the whole zone, and took every spin–orbit shift from r²SCAN, so it doesn't test how the edges of As₂Te₃ and BaMg₂Bi₂ are found here."], "why_null": "Values of valence_offset_eV, conduction_offset_eV, interface_dipole_eV and alignment that aren't known to be sound are left out."}, "run_times": ["structure search with the learned potential PET-MAD and D3 (150 atoms): 276 s on 16 vCPUs (AMD EPYC).", "r²SCAN+rVV10 potentials and edges of a bulk crystal in our DFT code, 2 runs (5 to 10 atoms): 4 to 6 s each on 16 vCPUs (AMD EPYC).", "HSE06 band edges of a bulk crystal in our DFT code, 2 runs (5 to 10 atoms): 9 to 19 s each on 16 vCPUs (AMD EPYC).", "r²SCAN+rVV10 relaxation of a slab in our DFT code, 3 runs (60 to 150 atoms): 97 to 715 s each on 16 vCPUs (Intel Xeon).", "r²SCAN+rVV10 single point of a slab in our DFT code, 3 runs (60 to 150 atoms): 30 to 290 s each on 16 vCPUs (Intel Xeon).", "HSE06 band edges of As₂Te₃, at listed points and over the zone, in our DFT code (10 atoms): 22 s on 16 vCPUs (AMD EPYC).", "HSE06 band edges of As₂Te₃ over the zone, without and with spin–orbit coupling, each started from r²SCAN, in our DFT code (10 atoms): 510 s on 16 vCPUs (Intel Xeon).", "HSE06 band edges of BaMg₂Bi₂, at listed points and over the zone, in our DFT code (5 atoms): 14 s on 16 vCPUs (Intel Xeon).", "HSE06 band edges of BaMg₂Bi₂ over the zone, without and with spin–orbit coupling, each started from r²SCAN, in our DFT code (5 atoms): 392 s on 16 vCPUs (Intel Xeon)."]}